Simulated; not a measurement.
{"formula": "CuCo4GaS8", "space_group": "F-43m", "property": "Raman spectrum", "method": {"name": "harmonic modes at Γ, from force constants, Born charges and Raman tensors by perturbation theory in r²SCAN, with Placzek's formula for a powder's areas at 532 nm and 300 K, off resonance", "program": "The DFT code, with our own scripts for the modes, their symmetries and their areas", "known_error": "In our tests on 40 insulators, half of 110 measured Raman lines were met within 1.4%, and nine in ten within 7%; the line of largest area was the one that is measured strongest in 8 of 10 crystals (whose spectra we took from memory), and no efficiency was set against a measured one."}, "notes": ["Strongest means of largest area. Widths aren't calculated, and a narrow line may stand taller.", "Only a few kinds of bond are examined in naming a mode's motion, so it may also stretch others.", "Polar modes are given at their transverse frequencies, with only the Raman area that is scattered within about 15 cm⁻¹ of those. Their longitudinal and oblique waves scatter at other frequencies, and are left out of the lines, the total and the shares.", "Copper's filled 3d levels lie too high in r²SCAN, which often makes the gap far too narrow, so the electrons' response may be several times too large.", "Stability away from Γ wasn't calculated.", "The remaining notes are on the crystal's structure and ground state.", "r²SCAN puts Cu's and Ag's filled d levels too high, so such a compound's gap is typically 0.6 to 1.1 eV too narrow, and can close."], "caution": "Some of these results are doubtful; see the notes after them.", "structure": {"cell": {"a": 9.534}, "sites": [["Cu", "4a", 0, 0, 0], ["Co", "16e", 0.6277, 0.6277, 0.6277], ["Ga", "4c", 0.25, 0.25, 0.25], ["S", "16e", 0.3886, 0.3886, 0.3886], ["S", "16e", 0.8615, 0.8615, 0.8615]], "relaxed_in": "r²SCAN", "starting_structure": "a guess, made by putting other elements into another crystal's structure, and relaxing or resizing it with learned potentials"}, "values": {"lines_allowed_by_symmetry": 13, "strongest_line_cm-1": 286, "strongest_line_percent_of_area": 26, "strongest_line_efficiency_1e-9_per_cm_per_sr": 5900, "total_efficiency_1e-9_per_cm_per_sr": 23000, "lines": [{"frequency_cm-1": 129, "symmetry": "T2", "area_percent_of_strongest": 7, "kinetic_energy_and_motion": "Cu 68%, Ga 21%"}, {"frequency_cm-1": 154, "symmetry": "T2", "area_percent_of_strongest": 22, "kinetic_energy_and_motion": "Ga 45%, Co 21%, S 20%"}, {"frequency_cm-1": 254, "symmetry": "T2", "area_percent_of_strongest": 5, "kinetic_energy_and_motion": "Co 61%, S 30%"}, {"frequency_cm-1": 265, "symmetry": "E", "area_percent_of_strongest": 12, "kinetic_energy_and_motion": "Co 80%, S 20%"}, {"frequency_cm-1": 286, "symmetry": "E", "area_percent_of_strongest": 100, "kinetic_energy_and_motion": "S 95%"}, {"frequency_cm-1": 330, "symmetry": "A1", "area_percent_of_strongest": 8, "kinetic_energy_and_motion": "Co 97%; stretches Co–S"}, {"frequency_cm-1": 335, "symmetry": "T2", "area_percent_of_strongest": 21, "kinetic_energy_and_motion": "S 79%"}, {"frequency_cm-1": 352, "symmetry": "E", "area_percent_of_strongest": 59, "kinetic_energy_and_motion": "S 86%; stretches Co–S"}, {"frequency_cm-1": 368, "symmetry": "T2", "area_percent_of_strongest": 73, "kinetic_energy_and_motion": "S 80%, Co 17%; stretches Co–S"}, {"frequency_cm-1": 383, "symmetry": "T2", "area_percent_of_strongest": 1, "kinetic_energy_and_motion": "S 75%, Co 20%; stretches Co–S"}, {"frequency_cm-1": 388, "symmetry": "A1", "area_percent_of_strongest": 54, "kinetic_energy_and_motion": "S 97%"}, {"frequency_cm-1": 398, "symmetry": "T2", "area_percent_of_strongest": 14, "kinetic_energy_and_motion": "S 64%, Co 32%; stretches Co–S"}, {"frequency_cm-1": 417, "symmetry": "A1", "area_percent_of_strongest": 5, "kinetic_energy_and_motion": "S 99%"}], "optical_modes_by_where_symmetry_allows_them": {"Raman": "3A1 + 3E", "Raman and infrared": "7T2", "neither Raman nor infrared": "3T1"}, "mean_electronic_permittivity": 14.01}, "ground_state": {"method": "r²SCAN", "program": "dft", "energy_above_hull_meV_per_atom": 0, "magnetic_order": "none"}, "notes_on_the_results": {"notes": ["The line at 368 cm⁻¹ is 73% as strong as the strongest, so the calculation's error could make them change places.", "For the three strongest lines, the sites with at least 15% of the kinetic energy are: S1 (77%) and S2 (18%) in the E line at 286 cm⁻¹; S2 (49%), S1 (31%) and Co (17%) in the T2 line at 368 cm⁻¹; S2 (62%) and S1 (23%) in the E line at 352 cm⁻¹. An element's sites are numbered in the structure's order.", "With a least direct gap of only 1.09 eV in r²SCAN, the Raman strengths are rough, and in our test a gap of 1.2 eV gave ZnO the wrong strongest line. They grow fast as a gap narrows, so any error in the gap shows in them, and a laser of 2.33 eV that is near the real gap, or above it, gives other strengths, by resonance."]}, "run_times": {"this_property": ["r²SCAN DFPT Γ-point phonons, permittivity and Born charges with their ground state (14 atoms, 5×5×5 k-mesh, further k-points of its own for the field's response): 1.7 min on 16 vCPUs (Intel Xeon).", "r²SCAN DFPT Raman tensors and χ⁽²⁾ with their ground state (14 atoms, 4×4×4 k-mesh, 6×6×6 k-mesh for the density and further k-points of its own for the field's response): 60 s on 16 vCPUs (AMD EPYC).", "Together these used 43 vCPU-minutes."]}}